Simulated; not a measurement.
{"formula": "RaLaZnRuO6", "space_group": "Cm", "property": "effective masses", "method": {"name": "r²SCAN without spin–orbit coupling or phonons, as the bare bands' conductivity masses, averaged over each edge's carriers at 300 K", "program": "The DFT code and BoltzTraP2 26.3.1"}, "notes": ["A carrier's mass is the harmonic mean over directions.", "The distance to the next band is the least at one k-point, among the states within 0.1 eV of the edge.", "The masses are averaged over magnetic domains.", "Spin–orbit coupling on its heavy atoms can change the masses markedly.", "The moments are held in their order, which a real crystal may have lost at 300 K. Another order, even of nearly the same energy, can halve or double a heavy mass.", "The remaining notes are on the crystal's structure and ground state.", "Nearly all the compounds of Ra from which the hull is built are copies of like elements' compounds, so a missing competing phase is likelier than usual.", "With spin–orbit coupling a gap in r²SCAN is usually too narrow, so it needn't be nearer the real one than the gap without.", "The magnetic orders were compared without spin–orbit coupling, which is strong on Ru, and can change which is lowest.", "r²SCAN can choose the wrong magnetic order, or give one to a crystal that really has none."], "caution": "Some of these results are doubtful; see the notes after them.", "values": {"electron_mass_mₑ": 6.2, "electron_masses_by_direction_mₑ": {"at 26° from the normal to the ab plane": 4.2, "along b": 7.7, "at 6° from [10−1]": 8.6}, "electron_density_of_states_mass_mₑ": 4.6, "effective_density_of_conduction_states_at_300_K_per_cm3": 2.4e+20, "distance_to_the_next_conduction_band_of_its_spin_eV": 0.03, "hole_mass_mₑ": 9.3, "hole_masses_by_direction_mₑ": {"at 10° from the normal to the bc plane": 7.0, "along b": 10, "at 10° from c": 12}, "hole_density_of_states_mass_mₑ": 15, "effective_density_of_valence_states_at_300_K_per_cm3": 1.5e+21, "distance_to_the_next_valence_band_of_its_spin_eV": 0.01}, "structure": {"cell": {"a": 9.814, "b": 5.715, "c": 5.728, "beta": 125.33}, "sites": [["Ra", "2a", 0, 0, 0], ["La", "2a", 0.4991, 0, 0.511], ["Zn", "2a", 0.7472, 0, 0.2494], ["Ru", "2a", 0.2489, 0, 0.7468], ["O", "2a", 0.0087, 0, 0.4736], ["O", "2a", 0.4906, 0, 0.0718], ["O", "4b", 0.2179, 0.2583, 0.9389], ["O", "4b", 0.2836, 0.2273, 0.5254]], "relaxed_in": "r²SCAN", "starting_structure": "a guess, made by putting other elements into another crystal's structure, with its cell estimated from like compounds, by learned potentials and a fit to DFT's volumes"}, "ground_state": {"method": "r²SCAN", "program": "dft", "energy_above_hull_meV_per_atom": 54, "magnetic_order": "antiferromagnetic"}, "notes_on_the_results": {"notes": ["The gap of these bands, 1.36 eV, is well under HSE06's, 2.59, so their edges may be other states than the real ones, or have other shapes.", "The magnetic cell is twice as large as the crystal's primitive cell. That folds the bands, so the next band can be the same one, brought from another wavevector.", "The remaining notes are on the crystal's structure and ground state.", "Without a U, the gap in r²SCAN of a compound with moments on an open d shell can be several times too narrow."], "on_the_method": {"known_error": "We have no test on magnets or on bands as narrow as its electrons' and holes', whose masses depend strongly on the functional, and whose real carriers often hop as small polarons."}}, "run_times": {"this_property": ["r²SCAN single point with band energies, 6 runs (20 atoms, 150 k-points, spin-polarised): from 49 s (bands at 1 k-point) to 3.5 min (bands at 320 k-points) on 16 vCPUs (Intel Xeon), summing to 16 min.", "BoltzTraP2, band interpolation and Boltzmann transport (20 atoms, 12 bands, 494 irreducible k-points): 7 s on 4 vCPUs (AMD EPYC).", "Together these used 4.2 vCPU-hours."]}}